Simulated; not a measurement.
{"material": "C2/m Ni₃Sn₄(001) on Fm-3m LaAs(100)", "family": "metals on semiconductors and insulators", "design": {"substrate": "LaAs", "film": "Ni3Sn4", "fit": 1}, "method": "Our DFT code. r²SCAN+rVV10 with PAW at 480 eV and a dipole correction, on two stoichiometric slabs that meet at one interface, in vacuum. A metal's slab is about 12 Å thick, and another's about 18 to 22 Å, or less in the densest crystals. The learned potential PET-MAD, with D3, thins the strained film, relaxes each slab's far face, and searches the placings of a few stored endings. It moves a magnetic metal, and some other magnets, only as a whole, and those thin as a usual metal does. For up to three pairs of endings, DFT then relaxes up to 6 Å on each side of the interface, with the rest of the film rigid, and the same atoms of each slab alone. The values are those of the pair with the highest work of separation less the cost of its two cuts, which is the potential's less what the bare slabs gain in DFT. Band edges are the unstrained bulk crystals' in HSE06, plus spin–orbit shifts from r²SCAN in VASP where an element is as heavy as Cu (in a magnet, only with Se, Br, Te or I). They are lined up by the atoms' potentials in each slab's middle, and followed to the interface along any field there. Where a metal's carriers enter r²SCAN's own bands, they are read just behind the relaxed atoms. The crystals were relaxed once beforehand in VASP's r²SCAN+rVV10, and PET-MAD ranked their faces.", "check_against_measurements": {"summary": "The barriers were compared with published measurements on 249 pairs, whatever face was measured and with a pair's two barriers related by its measured gap, and were 0.45 eV off for electrons and 0.53 for holes (root mean square), with the largest misses on wide gaps. Their differences between two substrates under one metal beat predicting none, though for electrons only narrowly without the gaps of over 5 eV, but those between two metals on one substrate didn't: they were 0.44 eV off against 0.38, though 70% of those measured at 0.2 eV or more had the right sign. The works were compared with those of 62 pairs, mostly from liquid drops on ceramics or glass and then raised by 28% (the median by which the solid metals' calculated surface energies exceed their liquids' measured surface tensions), and were 0.76 J/m² too high on average, most of all on nitrides, SiC and diamond, and their differences were worse than predicting none (1.04 against 0.54 J/m²). The dipole is unchecked. Where two metals' barriers were calculated to differ by 0.65 eV or more, the measured difference was typically a third of that, so a ranking of metals is the calculation's, and may not hold in real contacts. The 25 electron barriers that were calculated at 0.6 eV or less, with 1.5 eV or more for holes, were 0.5 eV too low on average. About a fifth of the library was added after this comparison: most of its magnets, ordered alloys and semimetals, every crystal of over 24 atoms, and those with Pr, Nd or a noble gas. Eleven electron barriers with those metals, seven of them Cr's, were then 0.77 eV off, or 0.43 without Cr on BN, which was 2.2 eV too low. Three more were stopped unfinished.", "properties": {"electron barrier": {"bar": "missed, with an error in a change of substrate of 0.63 eV, against a bar of 0.40 and 1.31 for predicting no change", "least_change_taken_as_resolved": "0.65 eV"}, "hole barrier": {"bar": "missed, with an error in a change of substrate of 0.80 eV, against a bar of 0.40 and 1.71 for predicting no change", "least_change_taken_as_resolved": "0.8 eV"}}, "failed": {"a barrier's change between two metals on one substrate": "an error of 0.44 eV, against a bar of 0.40 and 0.38 for predicting no change", "work of separation": "an error in a change of 1.04 J/m², against a bar of 0.45 and 0.54 for predicting no change"}}, "known_limit": "Against measurements of liquid metals on crystals with a gap, this method's works of separation did worse than predicting no change. They are those of ideal, clean faces, and can be many times the measured ones, above all on diamond, SiC and nitrides. Our DFT code often warns that a k-mesh, which is shifted off Γ, lacks the crystal's symmetry. For 107 bulk crystals with that warning, the HSE06 gaps were within 0.1 eV of VASP's. Its effect on the slabs is untested.", "no_result": "LaAs has no gap in HSE06 with spin–orbit coupling.", "run_times": ["structure search with the learned potential PET-MAD and D3 (127 atoms): 104 s on 16 vCPUs (Intel Xeon).", "r²SCAN+rVV10 potentials and edges of a bulk crystal in our DFT code (2 atoms): 5 s on 16 vCPUs (AMD EPYC).", "HSE06 band edges of a bulk crystal in our DFT code (2 atoms): 5 s on 16 vCPUs (AMD EPYC)."]}